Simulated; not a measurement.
{"formula": "MgOs2O6", "space_group": "P4_2/mnm", "property": "a calculation that gave no result", "of": {"calculation": "magnetocrystalline anisotropy", "settings": {"functional": "r2SCAN", "self-consistent": true}}, "method": {"name": "magnetocrystalline anisotropy, for the crystal as relaxed in r²SCAN", "program": "dft"}, "notes": ["The remaining notes are on the crystal's structure and ground state.", "The ground state's two gaps alone don't show whether spin–orbit coupling has inverted the bands.", "With spin–orbit coupling a gap in r²SCAN is usually too narrow, unless the bands are inverted, so it needn't be nearer the real one than the gap without.", "The magnetic orders were compared without spin–orbit coupling, which is strong on Os, and can change which is lowest.", "r²SCAN can choose the wrong magnetic order, or give one to a crystal that really has none."], "caution": "The crystal's structure or ground state is in some doubt; see the notes after the results.", "structure": {"cell": {"a": 4.61, "c": 9.151}, "sites": [["Mg", "2a", 0, 0, 0], ["Os", "4e", 0, 0, 0.3294], ["O", "4f", 0.3181, 0.3181, 0], ["O", "8j", 0.2985, 0.2985, 0.3249]], "relaxed_in": "r²SCAN", "starting_structure": "a guess, made by putting other elements into another crystal's structure, and relaxing or resizing it with learned potentials"}, "ground_state": {"method": "r²SCAN", "program": "dft", "energy_above_hull_meV_per_atom": 0, "magnetic_order": "antiferromagnetic"}, "notes_on_the_results": {"notes": ["The anisotropy is not settled, since letting the spins cant changes it by more than their canting explains, as where the runs fill the orbitals in different ways. The finest k-mesh has 72 points, with a smearing of 0.05 eV.", "The remaining notes are on the crystal's structure and ground state.", "Without a U, the gap in r²SCAN of a compound with moments on an open d shell can be several times too narrow."]}, "run_times": {"this_calculation": ["r²SCAN single point with force-theorem magnetic anisotropy, stopped by an error (18 atoms, 72 k-points, spin-polarised): 18 s on 16 vCPUs (AMD EPYC).", "r²SCAN single point (18 atoms, 72 k-points, spin-polarised): 49 s on 4 vCPUs (Intel Xeon).", "pymatgen, Ewald sums of magnetic dipoles: 2 s on 4 vCPUs (Intel Xeon).", "r²SCAN+SOC single point, 4 runs (18 atoms, 72 k-points): 26 s to 1.7 min each on 16 vCPUs, summing to 4.9 min.", "Together these used 86 vCPU-minutes."]}}